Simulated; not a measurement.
{"property": "local vibrational modes of a defect", "host": "bixbyite In₂O₃", "formula": "In2O3", "defect": "N on a site of O paired with Si on a site of In", "symbol": "N_O–Si_In", "charge": "+3", "space_group_of_the_host": "Ia-3", "series": ["Local modes of N on a site of O paired with another defect, in bixbyite In₂O₃", "Local modes of N_O–Si_In in bixbyite In₂O₃, by charge", "Local modes of N_O–Si_In(+3) across hosts"], "method": "Every value is calculated by DFT, and not measured, in the plane-wave PAW program VASP 6.6.1, and is in the meta-GGA r²SCAN unless it's under another method's name. The cell has 80 sites, on the lattice of r²SCAN in our DFT code, with one mean-value k-point, a cutoff of 500 eV and the PAW files In_d, N_GW_new, O_GW_new and Si. Its charge has a uniform background, and its forces no correction for that. Each run began with a rough one in PBEsol, from neutral atoms, whose mismatch in charge can set off a BRMIX warning there. The form and spin that it starts from were the lowest at this charge in HSE06, in a search of many sites, shapes and spins in our DFT code, on an earlier build, in which this charge is stable for some Fermi levels. That leaves out states whose carrier spreads into the host's bands. Such a search misses a lower form in about 4% of cases. r²SCAN relaxed that start, and moved each light atom (N#1 and Si#2) by ±0.02 Å along three axes. The other force constants began as the perfect supercell's in r²SCAN, with guessed springs for new bonds. Those that a local mode needs were then calculated, by further moves along it, until at least 95% of it lay along calculated moves. That analysis is by our own code. To compare methods, the screened hybrid HSE06 and the GGAs PBEsol and RPBE were each set to relax the defect in that cell, and to move it there along the highest of those modes, up to three (only the highest of a degenerate set), allowing for a small change in their shape. All keep that one lattice. Each method's own would change its values. There is no dispersion term, spin–orbit coupling, temperature or zero-point expansion of the lattice.", "lab_check": "For modes of heavier atoms, r²SCAN passed a check against 45 measured lines in semiconductors, with none in an oxide. It found no mode for one. Its harmonic values of the rest were 2.0% off on average and 9% at worst, and its changes between defects in one host were 8% off, with the right sign in 269 of the 270 that were over 3%. HSE06 was about 2% off, and PBEsol and RPBE 3 to 4% too low. Over both H and heavier atoms, 45 isotope shifts were 4.6% off. Most of the measured lines were read in abstracts, reviews and tables, and no mode in a gap of the host's bands was among them.", "known_error": "In 95 defects in oxides, nitrides and other crystals with wide gaps, a cell of about twice this size changed local modes by 0.5% on average and 2.6% at most, but for one that relaxed otherwise. A 2×2×2 k-mesh changed those of about 120 defects by 0.2% on average and 3% at most. Harder PAW files at 950 eV changed 115 defects' modes by 0.5% on average and 7% at most. Moving every atom changed three defects' by at most 0.2%. A mode near a band's edge can count as local in one cell and not in another, and one can be missed if it's weakly localised, above all in a gap, or if it lies mostly on a displaced neighbour. Under 1,000 cm⁻¹ HSE06's values, which come from its forces, are now and then rough. ", "definitions": "A local mode here lies outside the perfect crystal's phonon bands (over 1% above their top, or in a gap and 2.5% clear of them), and has at least 30% of its kinetic energy on the light atoms and their neighbours. The defect's other atoms may have modes of their own, which are given apart, and only where they were calculated and lie over 2% above the bands. The point group is that of the atoms within about 3 Å of the defect, to 0.05 Å. Modes that it makes degenerate are given as one, at their mean, since the cell's shape and its k-points can split them, and can lower the point group too. Wavenumbers are harmonic unless they're called anharmonic, and are for each element's commonest isotope. Whether a mode shows in infrared absorption or Raman scattering isn't calculated. A light atom's force constants and own wavenumbers are with every other atom held, along its three principal axes, and aren't lines of a spectrum. Its quartiles are those of the wavenumbers among which its kinetic energy along that axis is shared once all atoms move. Inside the host's bands these are rough, since they rest mostly on the perfect crystal's force constants, and are no sharp lines. A small v is a vacancy.", "notes": ["The perfect host's force constants were calculated with the PAW file In_d_GW in place of In_d.", "In the run with a net spin of 3 μB the energy stopped changing before the density was self-consistent, so that energy is rough."], "structure_in_r²SCAN": {"shape": "One N lies between the sites, with 1 O at 1.37 Å and 1 Si at 1.78 Å. One Si lies 0.50 Å from a 6-fold site of In, with 4 O at 1.73 to 1.83 Å and 1 N at 1.78 Å. A 4-fold site of O is empty, 1.38 Å from the N and 2.49 Å from the Si. Those two atoms are 1.78 Å apart.", "point_group": "C1", "atoms_Å": {"N#1": "0.000 0.000 0.000", "Si#2": "-0.029 -0.086 -1.781", "O#3": "-0.832 -1.006 0.414", "O#4": "1.211 0.972 -2.352", "O#5": "-1.263 -1.142 -2.391", "O#6": "1.139 -1.473 -2.001", "O#7": "-1.220 1.286 -2.022"}, "largest_force_left_eV/Å": 0.008}, "electrons_in_r²SCAN": {"net_spin_μB": 1, "moments_in_the_atoms'_spheres_μB": {"N#1": 0.54, "O#3": 0.17}, "least_gap_within_one_spin_at_the_k_point_eV": 1.97, "energies_of_other_net_spins_above_it_unrelaxed_eV": {"3 μB": 2.23}}, "top_of_the_host's_phonon_bands_in_r²SCAN": "628 cm⁻¹, from the force constants of a perfect cell of 160 sites. Those lack the long-range field of the longest longitudinal optical waves, which may lie higher, or in a gap. Without that field a gap among the optical bands can also close, and a mode in it then isn't listed.", "local_modes": [{"r²SCAN_wavenumber_cm⁻¹": 1073, "degeneracy": 1, "lies": "71% above the host's phonon bands", "motion": "It mainly stretches O#3–N#1.", "shares_of_its_kinetic_energy": {"N#1": 0.54, "O#3": 0.44}, "moves_for_a_longest_of_1": {"N#1": "0.54 0.65 -0.53", "Si#2": "0.03 0.04 0.10", "O#3": "-0.49 -0.60 0.33"}, "changes_of_bonds_with_those_moves": {"N#1–O#3": 1.81, "N#1–Si#2": -0.59}, "direction_of_N#1's_move": "6° from a ⟨111⟩ direction", "isotopes_in_r²SCAN": [{"change": "¹⁵N in place of ¹⁴N at N#1", "wavenumber_cm⁻¹": 1053, "shift_cm⁻¹": -19.4}, {"change": "¹⁸O in place of ¹⁶O at O#3", "wavenumber_cm⁻¹": 1046, "shift_cm⁻¹": -26.4}], "by_method_cm⁻¹": {"r²SCAN": 1073, "HSE06": 1156, "PBEsol": 1092, "RPBE": 1062, "r²SCAN on a shifted 2×2×2 k-mesh": 1076}, "methods'_range_as_%_of_their_mean": 8.6}, {"r²SCAN_wavenumber_cm⁻¹": 781, "degeneracy": 1, "lies": "24% above the host's phonon bands", "motion": "It's shared by N#1 and Si#2.", "shares_of_its_kinetic_energy": {"N#1": 0.47, "Si#2": 0.42, "O#3": 0.04, "O#4": 0.03}, "moves_for_a_longest_of_1": {"N#1": "0.24 0.33 0.91", "Si#2": "-0.02 -0.04 -0.66", "O#3": "-0.18 -0.23 0.04", "O#4": "-0.12 -0.10 0.16", "O#5": "0.07 0.06 0.12", "O#6": "0.02 0.01 0.07", "O#7": "0.01 0.01 0.07"}, "changes_of_bonds_with_those_moves": {"N#1–O#3": 0.4, "N#1–Si#2": 1.59, "Si#2–O#4": -0.39, "Si#2–O#5": -0.4}, "direction_of_N#1's_move": "24° from a ⟨100⟩ direction", "isotopes_in_r²SCAN": [{"change": "¹⁵N in place of ¹⁴N at N#1", "wavenumber_cm⁻¹": 769, "shift_cm⁻¹": -12.1}, {"change": "³⁰Si in place of ²⁸Si at Si#2", "wavenumber_cm⁻¹": 771, "shift_cm⁻¹": -10.8}], "by_method_cm⁻¹": {"r²SCAN": 781, "HSE06": 791, "PBEsol": 763, "RPBE": 769, "r²SCAN on a shifted 2×2×2 k-mesh": 784}, "methods'_range_as_%_of_their_mean": 3.6}, {"r²SCAN_wavenumber_cm⁻¹": 743, "degeneracy": 1, "lies": "18% above the host's phonon bands", "shares_of_its_kinetic_energy": {"Si#2": 0.45, "O#4": 0.33, "O#5": 0.15}, "moves_for_a_longest_of_1": {"N#1": "0.08 0.10 0.06", "Si#2": "-0.67 -0.59 0.03", "O#4": "0.69 0.67 -0.25", "O#5": "0.49 0.45 0.19", "O#6": "0.07 -0.05 0.00"}, "changes_of_bonds_with_those_moves": {"N#1–O#3": 0.13, "Si#2–O#4": 1.84, "Si#2–O#5": -1.51}, "direction_of_Si#2's_move": "4° from a ⟨110⟩ direction", "isotopes_in_r²SCAN": [{"change": "³⁰Si in place of ²⁸Si at Si#2", "wavenumber_cm⁻¹": 732, "shift_cm⁻¹": -11.0}, {"change": "¹⁸O in place of ¹⁶O at O#4", "wavenumber_cm⁻¹": 732, "shift_cm⁻¹": -11.5}], "by_method_cm⁻¹": {"r²SCAN": 743, "HSE06": 756, "PBEsol": 721, "RPBE": 721, "r²SCAN on a shifted 2×2×2 k-mesh": 745}, "methods'_range_as_%_of_their_mean": 4.7}, {"r²SCAN_wavenumber_cm⁻¹": 681, "degeneracy": 1, "lies": "9% above the host's phonon bands", "motion": "It's mostly a motion of other atoms, with under a tenth of its kinetic energy on N#1 and Si#2.", "shares_of_its_kinetic_energy": {"O#5": 0.4, "O#4": 0.23, "O#6": 0.15, "O#7": 0.13, "N#1": 0.05}, "moves_for_a_longest_of_1": {"N#1": "0.04 0.06 0.36", "Si#2": "0.07 0.06 0.05", "O#3": "-0.05 -0.06 0.03", "O#4": "0.53 0.50 -0.20", "O#5": "-0.74 -0.59 -0.33", "O#6": "0.44 -0.43 0.05", "O#7": "-0.37 0.42 0.02"}, "changes_of_bonds_with_those_moves": {"N#1–Si#2": 0.31, "Si#2–O#4": 0.68, "Si#2–O#5": 1.1, "Si#2–O#6": 0.61, "Si#2–O#7": 0.56}, "isotopes_in_r²SCAN": [{"change": "¹⁵N in place of ¹⁴N at N#1", "wavenumber_cm⁻¹": 680, "shift_cm⁻¹": -1.2}]}, {"r²SCAN_wavenumber_cm⁻¹": 277, "degeneracy": 1, "lies": "in the gap between the host's phonon bands, from 259 to 290 cm⁻¹", "motion": "It's mostly a motion of other atoms, with under a tenth of its kinetic energy on N#1 and Si#2.", "shares_of_its_kinetic_energy": {"O#6": 0.18, "Si#2": 0.1, "O#4": 0.09, "O#7": 0.04}, "moves_for_a_longest_of_1": {"N#1": "0.04 0.07 -0.03", "Si#2": "0.28 -0.46 -0.02", "O#3": "-0.10 0.20 0.04", "O#4": "0.27 -0.62 -0.22", "O#5": "0.12 -0.15 -0.23", "O#6": "-0.10 -0.75 0.66", "O#7": "0.33 -0.19 -0.22"}, "changes_of_bonds_with_those_moves": {"Si#2–O#6": -0.11, "Si#2–O#7": 0.2}, "isotopes_in_r²SCAN": [{"change": "³⁰Si in place of ²⁸Si at Si#2", "wavenumber_cm⁻¹": 276, "shift_cm⁻¹": -1.0}]}, {"r²SCAN_wavenumber_cm⁻¹": 271, "degeneracy": 1, "lies": "in the gap between the host's phonon bands, from 259 to 290 cm⁻¹, but so near them that the longest longitudinal optical waves, which the cell lacks, may reach it", "motion": "It's mostly a motion of other atoms, with under a tenth of its kinetic energy on N#1 and Si#2.", "shares_of_its_kinetic_energy": {"O#5": 0.16, "O#4": 0.08, "Si#2": 0.08, "O#7": 0.07, "O#6": 0.04}, "moves_for_a_longest_of_1": {"N#1": "-0.08 0.17 0.08", "Si#2": "0.42 0.31 0.08", "O#3": "-0.17 0.09 -0.29", "O#4": "0.57 0.26 0.36", "O#5": "0.66 0.49 -0.57", "O#6": "0.45 0.20 0.15", "O#7": "0.50 0.42 0.19"}, "isotopes_in_r²SCAN": [{"change": "³⁰Si in place of ²⁸Si at Si#2", "wavenumber_cm⁻¹": 270, "shift_cm⁻¹": -0.8}]}], "light_atoms_in_r²SCAN": [{"atom": "N#1", "neighbours_Å": {"O#3": 1.37, "Si#2": 1.783}, "angle_between_them_°": 105, "principal_axes": [{"axis": "-0.48 -0.58 0.65", "force_constant_eV/Å²": 35.2, "own_wavenumber_cm⁻¹": 827, "quartiles_cm⁻¹": [300, 1070, 1070]}, {"axis": "0.39 0.52 0.76", "force_constant_eV/Å²": 19.5, "own_wavenumber_cm⁻¹": 615, "quartiles_cm⁻¹": [360, 600, 780]}, {"axis": "0.78 -0.62 0.02", "force_constant_eV/Å²": 3.68, "own_wavenumber_cm⁻¹": 267, "quartiles_cm⁻¹": [180, 210, 330]}]}, {"atom": "Si#2", "neighbours_Å": {"O#4": 1.727, "O#5": 1.735, "N#1": 1.783, "O#6": 1.827, "O#7": 1.833}, "principal_axes": [{"axis": "-0.23 -0.24 -0.94", "force_constant_eV/Å²": 35.3, "own_wavenumber_cm⁻¹": 586, "quartiles_cm⁻¹": [290, 520, 780]}, {"axis": "0.71 0.62 -0.33", "force_constant_eV/Å²": 34.9, "own_wavenumber_cm⁻¹": 582, "quartiles_cm⁻¹": [360, 570, 740]}, {"axis": "0.67 -0.75 0.03", "force_constant_eV/Å²": 15.8, "own_wavenumber_cm⁻¹": 392, "quartiles_cm⁻¹": [280, 370, 480]}]}], "bonds_by_method_Å": {"N#1–O#3": {"r²SCAN": 1.37, "HSE06": 1.35, "PBEsol": 1.354, "RPBE": 1.369, "r²SCAN on a shifted 2×2×2 k-mesh": 1.37}, "mean from Si#2 to O#4 and O#5": {"r²SCAN": 1.731, "HSE06": 1.727, "PBEsol": 1.742, "RPBE": 1.746, "r²SCAN on a shifted 2×2×2 k-mesh": 1.731}}, "host_crystal": {"primitive_cell_Å": ["5.0785 5.0785 5.0785", "5.0785 -5.0785 -5.0785", "-5.0785 5.0785 -5.0785"], "supercell_matrices": {"80 sites": [[1, 0, 1], [0, 1, 1], [-1, -1, 0]]}}, "run_times": ["r²SCAN relaxation, force constants and local modes, in VASP, in the small cell (80 atoms): 5,202 s on 32 vCPUs (Intel Xeon).", "HSE06 relaxation and displacements, in VASP, in the small cell (80 atoms): 9,330 s on 32 vCPUs (AMD EPYC).", "PBEsol relaxation and displacements, in VASP, in the small cell (80 atoms): 1,487 s on 16 vCPUs (AMD EPYC).", "RPBE relaxation and displacements, in VASP, in the small cell (80 atoms): 29,238 s on 16 vCPUs (Intel Xeon).", "r²SCAN relaxation and displacements, in VASP, in the small cell, on a 2×2×2 k-mesh (80 atoms): 4,504 s on 32 vCPUs (AMD EPYC).", "r²SCAN single point at another spin, in VASP, in the small cell (80 atoms): 301 s on 16 vCPUs (AMD EPYC)."]}